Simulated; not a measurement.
{"formula": "KTlSeO3", "space_group": "P-3m1", "property": "band gap", "method": {"name": "HSE06, without phonons or spin–orbit coupling, but for the values that name the coupling", "program": "dft", "known_error": "In our tests on 56 compounds of Tl, Pb or Bi, HSE06 without spin–orbit coupling missed the measured gap by 0.5 eV on average, and was usually too wide."}, "notes": ["The change that spin–orbit coupling makes to the gap is from HSE06 made self-consistent with it.", "In our tests on 16 gaps under 4 eV, HSE06 with the coupling was 0.2 eV narrower than measured on average, and it can be 1 eV narrower in an ionic crystal."], "structure": {"cell": {"a": 6.178, "c": 7.095}, "sites": [["K", "1a", 0, 0, 0], ["K", "1b", 0, 0, 0.5], ["Tl", "2d", "1/3", "2/3", 0.1437], ["Se", "2d", "1/3", "2/3", 0.6643], ["O", "6i", 0.1904, 0.8096, 0.7674]], "relaxed_in": "r²SCAN", "starting_structure": "a guess, made by putting other elements into another crystal's structure, and relaxing or resizing it with learned potentials"}, "values": {"band_gap_eV": 4.16, "gap_type": "direct", "valence_top_at": "M", "conduction_bottom_at": "M", "least_direct_gap_eV": 4.16, "band_gap_with_spin_orbit_eV": 3.95, "least_direct_gap_with_spin_orbit_eV": 3.95}, "ground_state": {"method": "r²SCAN", "program": "dft", "energy_above_hull_meV_per_atom": 6, "band_gap_eV": 3.46, "band_gap_with_spin_orbit_eV": 3.24, "magnetic_order": "none"}, "run_times": {"this_property": ["HSE06 single point with band energies, 2 runs (12 atoms, bands at 1 k-point): 14 s (3×3×3 k-mesh) and 17 s (18 k-points) on 16 vCPUs (Intel Xeon).", "HSE06+SOC single point with band energies (12 atoms, 18 k-points, bands at 1 k-point): 1.9 min on 16 vCPUs (Intel Xeon).", "Together these used 39 vCPU-minutes."]}}